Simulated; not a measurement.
{"material": "Pnma YF₃(010) on P2₁/m HfS₃(001)", "family": "junctions of semiconductors and insulators", "design": {"substrate": "HfS3", "film": "YF3", "fit": 1}, "method": "One abrupt interface between two stoichiometric slabs in vacuum, at 0 K, with the film strained to the substrate. Indices are on the axes of each space group's standard setting. Each crystal was relaxed beforehand in r²SCAN+rVV10 in VASP. The learned potential PET-MAD ranked its faces and endings, and with D3 chose the arrangement, and but for magnetic metals and some other magnets set the film's thinning and inner displacements and each slab's far face, which DFT holds as they are. r²SCAN+rVV10 in our DFT code (PAW, 480 eV, dipole correction) relaxed up to 6 Å on each side of the interface, and the same atoms of each slab alone, for up to three pairs of endings. The values are those of the pair with the highest work of separation less the cost of its two cuts, which is the potential's less what the bare slabs gain in DFT. Band edges are those of the unstrained bulk crystals in HSE06, plus any spin–orbit shift from r²SCAN in VASP, lined up by the atoms' potentials in each slab's middle, and followed to the interface along any field there.", "check_against_measurements": {"summary": "The valence offsets were compared with published measurements on 103 pairs, whatever face was measured, and the conduction offsets on 40, many of them derived from measured gaps. They were 0.91 and 0.93 eV off (root mean square). Half of the valence offsets were within 0.38 eV, but 19 missed by over 1 eV, and the worst by 3.9 eV. Sorted afterwards, those with a face that is said to be made neutral by a partly filled plane, or with a warning of a field, did no better than predicting no change, and those with a gap of over 6 eV were about 1.2 eV off. The work and the dipole are unchecked. About a fifth of the library was added after this comparison: most of its magnets, ordered alloys and semimetals, every crystal of over 24 atoms, and those with Pr, Nd or a noble gas.", "properties": {"valence offset": {"bar": "missed, with a mean error in a change of 0.92 eV, against a bar of 0.35 and 1.76 for predicting no change", "least_change_taken_as_resolved": "0.95 eV"}, "conduction offset": {"bar": "missed, with a mean error in a change of 0.70 eV, against a bar of 0.35 and 1.42 for predicting no change", "least_change_taken_as_resolved": "0.95 eV"}}}, "warnings": ["Nothing tests how far the two crystals would react in time, or whether this interface could be grown. Other faces, endings or oxygen contents can give very different values."], "substrate": {"formula": "HfS3", "space_group": "P2_1/m", "lattice_lengths_A": [5.096, 3.591, 8.996], "face": "(001)", "cells_in_the_ending": 1, "outer_planes_before_relaxing": "S₂, Hf at 1.6 Å, S at 2.5 Å", "on_the_relaxed_bare_face": "each element's outermost atom lies at a depth of 0.0 Å for S and 1.6 Å for Hf", "hse06_gap_eV": 1.94, "r2scan_rvv10_gap_without_spin_orbit_coupling_eV": 1.41, "spin_orbit_coupling_included": true, "bare_ionisation_energy_eV": 6.54, "bare_electron_affinity_eV": 4.6}, "film": {"formula": "YF3", "space_group": "Pnma", "lattice_lengths_A": [6.37, 6.835, 4.34], "face": "(010)", "cells_in_the_ending": 1, "outer_planes_before_relaxing": "F₂, Y₂F₂ at 1.3 Å, F₂ at 2.6 Å", "on_the_relaxed_bare_face": "each element's outermost atom lies at a depth of 0.0 Å for F and 1.3 Å for Y", "note": "The lattice lengths are the unstrained crystal's, and the bare levels the strained film's.", "hse06_gap_eV": 10.31, "r2scan_rvv10_gap_without_spin_orbit_coupling_eV": 8.72, "spin_orbit_coupling_included": true, "bare_ionisation_energy_eV": 10.85, "bare_electron_affinity_eV": 0.54}, "fit": "2 cells of YF₃(010) on 3 of HfS₃(001), with [100] along [1-10], in 54.9 Å² and 168 atoms; the film is strained by +1.5% and −2.1% in the plane and +0.6% along its normal", "values": {"valence_offset_eV": -3.96, "conduction_offset_eV": 4.41, "work_of_separation_J_per_m2": 0.28, "shortest_distance_across_A": 2.93, "interface_dipole_eV": 0.35, "alignment": "straddling (type I), with the lower conduction edge in HfS₃ and the higher valence edge in HfS₃"}, "standard_errors": {}, "definitions": {"valence_offset_eV": "The film's valence edge less the substrate's.", "conduction_offset_eV": "The film's conduction edge less the substrate's.", "work_of_separation_J_per_m2": "The energy to part the interface into two relaxed slabs, with the film still strained.", "shortest_distance_across_A": "The shortest distance between an atom of the substrate and one of the film.", "interface_dipole_eV": "How far joining raises the film's levels against the substrate's, from where a common vacuum level puts them."}, "search": ["the learned potential PET-MAD, with D3's dispersion, relaxed 32 placings, and has a work of separation of 0.29 J/m² for this one", "HfS₃ ends, before relaxing and in one cell of its face, in S₂, Hf at 1.6 Å, S at 2.5 Å", "YF₃ ends, before relaxing and in one cell of its face, in F₂, Y₂F₂ at 1.3 Å, F₂ at 2.6 Å"], "other_endings": [], "bonding": "shortest distance across 2.93 Å (F–S, the film's atom first); contacts within 1.17 times their covalent radii and 0.7 Å of both atoms' shortest: none", "structure": {"cell_A": [[3.591, 5.096, 0.0], [-7.182, 5.096, 0.0], [0.0, 0.0, 60.48]], "symbols": "S S Hf S S Hf S S S S Hf S S Hf S S S S Hf S S Hf S S S S Hf S S Hf S S S S Hf S S Hf S S S S Hf S S Hf S S S S Hf S S Hf S S S S Hf S S Hf S S S S Hf S S Hf S S F F Y Y F F F F F F Y Y F F F F F F Y Y F F F F F F Y Y F F F F F F Y Y F F F F F F Y Y F F F F F F Y Y F F F F F F Y Y F F F F F F Y Y F F F F F F Y Y F F F F F F Y Y F F F F F F Y Y F F F F", "substrate_atoms": 72, "positions_from_the_learned_potential_A": [[-6.28, 4.94, 7.28], [-2.7, 7.01, 7.29], [-0.9, 5.97, 8.84], [-4.49, 3.43, 9.74], [-2.69, 5.97, 10.69], [-2.69, 8.52, 11.58], [-0.9, 7.48, 13.13], [-4.49, 4.45, 13.14], [-2.69, 6.12, 16.19], [-2.69, 8.19, 16.2], [-0.9, 7.15, 17.75], [-4.49, 4.6, 18.65], [-2.69, 7.15, 19.6], [-6.28, 4.6, 20.5], [-4.49, 3.56, 22.05], [-0.9, 5.63, 22.06], [-2.69, 7.3, 25.1], [-2.69, 9.37, 25.12], [-4.49, 3.23, 26.66], [-0.9, 5.78, 27.56], [-2.69, 8.33, 28.51], [-2.69, 5.78, 29.42], [-4.49, 4.73, 30.94], [-0.88, 6.84, 30.89], [0.9, 4.94, 7.28], [0.89, 1.92, 7.29], [-4.49, 5.97, 8.84], [-4.49, 8.52, 9.74], [-6.29, 5.97, 10.69], [0.9, 3.42, 11.58], [-4.49, 7.48, 13.13], [2.69, 4.45, 13.14], [-6.28, 6.12, 16.19], [0.9, 3.1, 16.2], [-4.49, 7.15, 17.75], [2.69, 4.6, 18.65], [0.9, 2.05, 19.6], [0.9, 4.6, 20.5], [-4.49, 8.65, 22.05], [-4.49, 5.63, 22.06], [0.9, 2.2, 25.1], [0.9, 4.28, 25.12], [-4.49, 8.33, 26.66], [-4.48, 5.78, 27.57], [0.9, 3.23, 28.51], [-6.27, 5.79, 29.41], [2.72, 4.72, 30.88], [-4.49, 6.8, 31.02], [-2.69, 4.94, 7.28], [-2.7, 1.92, 7.29], [-0.9, 0.88, 8.84], [-0.9, 3.43, 9.74], [0.9, 5.97, 10.69], [-2.69, 3.42, 11.58], [-0.9, 2.38, 13.13], [-0.9, 4.45, 13.14], [0.9, 6.12, 16.19], [-2.69, 3.1, 16.2], [-0.9, 2.05, 17.75], [-0.9, 4.6, 18.65], [-2.69, 2.05, 19.6], [-2.69, 4.6, 20.5], [-0.9, 3.56, 22.05], [2.69, 5.63, 22.06], [-2.69, 2.2, 25.1], [-2.69, 4.28, 25.12], [-0.9, 3.23, 26.66], [-0.89, 0.69, 27.55], [-2.69, 3.23, 28.51], [0.91, 5.77, 29.39], [-0.89, 4.76, 30.99], [-0.92, 1.7, 30.96], [-1.87, 8.56, 53.2], [-4.45, 6.56, 53.2], [-5.72, 5.29, 51.92], [-2.66, 6.93, 51.93], [-0.45, 6.51, 51.99], [-3.26, 4.69, 51.98], [-4.45, 6.64, 50.6], [-1.82, 8.58, 50.6], [-2.98, 3.06, 49.77], [-2.07, 6.24, 49.77], [-1.68, 4.39, 48.47], [-1.26, 7.92, 48.46], [-3.49, 8.34, 48.45], [-4.13, 4.97, 48.45], [-2.1, 6.23, 47.17], [-2.97, 3.03, 47.17], [-1.78, 8.56, 46.31], [-4.49, 6.67, 46.3], [-5.8, 5.31, 45.02], [-2.61, 6.88, 45.02], [-0.39, 6.45, 45.02], [-3.35, 4.73, 45.02], [-4.49, 6.67, 43.73], [-1.77, 8.56, 43.73], [-2.98, 3.03, 42.87], [-2.11, 6.23, 42.86], [-1.66, 4.39, 41.58], [-1.26, 7.92, 41.58], [-3.49, 8.35, 41.58], [-4.12, 4.97, 41.58], [-2.1, 6.23, 40.29], [-2.97, 3.03, 40.3], [-1.78, 8.56, 39.43], [-4.49, 6.67, 39.43], [-5.8, 5.31, 38.14], [-2.62, 6.88, 38.14], [-0.39, 6.46, 38.15], [-3.34, 4.73, 38.14], [-4.48, 6.64, 36.83], [-1.81, 8.56, 36.83], [-3.01, 3.05, 36.0], [-2.05, 6.21, 36.01], [-1.74, 4.4, 34.67], [-1.23, 7.87, 34.68], [-3.45, 8.32, 34.61], [-4.21, 4.99, 34.64], [-2.12, 6.24, 33.46], [-3.02, 3.13, 33.4], [1.72, 6.02, 53.2], [-0.86, 4.01, 53.2], [-2.13, 2.74, 51.92], [0.93, 4.38, 51.93], [-4.04, 9.06, 51.99], [0.33, 2.14, 51.98], [-0.86, 4.09, 50.6], [1.77, 6.04, 50.6], [-6.58, 5.6, 49.77], [1.52, 3.69, 49.77], [-5.27, 6.94, 48.47], [2.33, 5.37, 48.46], [0.1, 5.79, 48.45], [-0.54, 2.42, 48.45], [1.49, 3.69, 47.17], [-6.56, 5.58, 47.17], [1.81, 6.01, 46.31], [-0.9, 4.12, 46.3], [-2.21, 2.76, 45.02], [0.98, 4.33, 45.02], [-3.98, 9.0, 45.02], [0.24, 2.19, 45.02], [-0.9, 4.12, 43.73], [1.82, 6.01, 43.73], [-6.57, 5.58, 42.87], [1.48, 3.69, 42.86], [-5.26, 6.94, 41.58], [2.33, 5.37, 41.58], [0.1, 5.8, 41.58], [-0.53, 2.42, 41.58], [1.49, 3.69, 40.29], [-6.56, 5.58, 40.3], [1.81, 6.01, 39.43], [-0.9, 4.12, 39.43], [-2.21, 2.76, 38.14], [0.97, 4.32, 38.14], [-3.98, 9.01, 38.15], [0.25, 2.18, 38.15], [-0.89, 4.09, 36.83], [1.78, 6.01, 36.83], [-6.61, 5.62, 36.01], [1.53, 3.66, 36.0], [-5.32, 6.95, 34.67], [2.36, 5.31, 34.68], [0.14, 5.76, 34.57], [-0.63, 2.44, 34.61], [1.52, 3.68, 33.43], [-6.59, 5.65, 33.43]], "relaxed_positions_A": [[-6.28, 4.94, 7.28], [-2.7, 7.01, 7.29], [-0.9, 5.97, 8.84], [-4.49, 3.43, 9.74], [-2.69, 5.97, 10.69], [-2.69, 8.52, 11.58], [-0.9, 7.48, 13.13], [-4.49, 4.45, 13.14], [-2.69, 6.12, 16.19], [-2.69, 8.19, 16.2], [-0.9, 7.15, 17.75], [-4.49, 4.6, 18.65], [-2.69, 7.15, 19.6], [-6.28, 4.6, 20.5], [-4.49, 3.56, 22.05], [-0.9, 5.63, 22.06], [-2.69, 7.3, 25.1], [-2.69, 9.37, 25.12], [-4.49, 3.23, 26.66], [-0.91, 5.77, 27.56], [-2.69, 8.33, 28.52], [-2.69, 5.78, 29.44], [-4.49, 4.73, 30.97], [-0.88, 6.84, 30.91], [0.9, 4.94, 7.28], [0.89, 1.92, 7.29], [-4.49, 5.97, 8.84], [-4.49, 8.52, 9.74], [-6.29, 5.97, 10.69], [0.9, 3.42, 11.58], [-4.49, 7.48, 13.13], [2.69, 4.45, 13.14], [-6.28, 6.12, 16.19], [0.9, 3.1, 16.2], [-4.49, 7.15, 17.75], [2.69, 4.6, 18.65], [0.9, 2.05, 19.6], [0.9, 4.6, 20.5], [-4.49, 8.65, 22.05], [-4.49, 5.63, 22.06], [0.9, 2.2, 25.1], [0.9, 4.28, 25.12], [-4.49, 8.33, 26.66], [-4.48, 5.78, 27.58], [0.9, 3.23, 28.52], [-6.28, 5.79, 29.43], [2.71, 4.72, 30.9], [-4.49, 6.8, 31.04], [-2.69, 4.94, 7.28], [-2.7, 1.92, 7.29], [-0.9, 0.88, 8.84], [-0.9, 3.43, 9.74], [0.9, 5.97, 10.69], [-2.69, 3.42, 11.58], [-0.9, 2.38, 13.13], [-0.9, 4.45, 13.14], [0.9, 6.12, 16.19], [-2.69, 3.1, 16.2], [-0.9, 2.05, 17.75], [-0.9, 4.6, 18.65], [-2.69, 2.05, 19.6], [-2.69, 4.6, 20.5], [-0.9, 3.56, 22.05], [2.69, 5.63, 22.06], [-2.69, 2.2, 25.1], [-2.69, 4.28, 25.12], [-0.9, 3.23, 26.66], [-0.89, 0.69, 27.56], [-2.69, 3.23, 28.52], [0.9, 5.77, 29.4], [-0.88, 4.76, 31.02], [-0.92, 1.71, 30.99], [-1.88, 8.56, 53.19], [-4.45, 6.56, 53.19], [-5.73, 5.29, 51.92], [-2.66, 6.93, 51.92], [-0.45, 6.51, 51.98], [-3.27, 4.69, 51.97], [-4.46, 6.63, 50.59], [-1.82, 8.58, 50.59], [-2.99, 3.06, 49.76], [-2.08, 6.24, 49.76], [-1.68, 4.39, 48.46], [-1.26, 7.92, 48.46], [-3.49, 8.34, 48.45], [-4.13, 4.97, 48.45], [-2.11, 6.23, 47.17], [-2.98, 3.03, 47.17], [-1.78, 8.56, 46.3], [-4.5, 6.67, 46.3], [-5.81, 5.31, 45.01], [-2.62, 6.87, 45.01], [-0.39, 6.45, 45.01], [-3.35, 4.73, 45.01], [-4.5, 6.67, 43.73], [-1.78, 8.56, 43.73], [-2.98, 3.03, 42.86], [-2.11, 6.23, 42.86], [-1.67, 4.39, 41.57], [-1.27, 7.92, 41.57], [-3.5, 8.35, 41.57], [-4.13, 4.97, 41.57], [-2.11, 6.23, 40.29], [-2.98, 3.03, 40.29], [-1.78, 8.56, 39.42], [-4.5, 6.67, 39.42], [-5.79, 5.31, 38.14], [-2.62, 6.88, 38.14], [-0.39, 6.46, 38.15], [-3.34, 4.73, 38.14], [-4.48, 6.64, 36.83], [-1.82, 8.56, 36.83], [-3.02, 3.06, 36.01], [-2.05, 6.21, 36.03], [-1.75, 4.4, 34.68], [-1.24, 7.86, 34.69], [-3.45, 8.31, 34.62], [-4.22, 4.99, 34.65], [-2.12, 6.24, 33.49], [-3.03, 3.12, 33.43], [1.71, 6.02, 53.19], [-0.86, 4.01, 53.19], [-2.14, 2.74, 51.92], [0.93, 4.38, 51.92], [-4.04, 9.06, 51.98], [0.32, 2.14, 51.97], [-0.87, 4.09, 50.59], [1.77, 6.03, 50.59], [-6.58, 5.6, 49.76], [1.51, 3.69, 49.76], [-5.27, 6.94, 48.46], [2.33, 5.37, 48.46], [0.1, 5.79, 48.45], [-0.54, 2.42, 48.45], [1.48, 3.69, 47.17], [-6.57, 5.58, 47.17], [1.81, 6.01, 46.3], [-0.91, 4.12, 46.3], [-2.22, 2.76, 45.01], [0.97, 4.33, 45.01], [-3.98, 9.0, 45.01], [0.24, 2.19, 45.01], [-0.91, 4.12, 43.73], [1.81, 6.01, 43.73], [-6.57, 5.58, 42.86], [1.48, 3.69, 42.86], [-5.26, 6.94, 41.57], [2.32, 5.37, 41.57], [0.09, 5.8, 41.57], [-0.53, 2.42, 41.57], [1.48, 3.69, 40.29], [-6.57, 5.58, 40.29], [1.81, 6.01, 39.42], [-0.91, 4.12, 39.42], [-2.2, 2.76, 38.13], [0.96, 4.33, 38.14], [-3.99, 9.01, 38.15], [0.25, 2.18, 38.15], [-0.89, 4.09, 36.83], [1.77, 6.01, 36.82], [-6.61, 5.62, 36.02], [1.53, 3.66, 36.02], [-5.33, 6.95, 34.68], [2.36, 5.31, 34.69], [0.13, 5.75, 34.59], [-0.63, 2.44, 34.63], [1.51, 3.68, 33.47], [-6.59, 5.65, 33.45]], "largest_force_eV_per_A": 0.078}, "run_times": ["structure search with the learned potential PET-MAD and D3 (168 atoms): 399 s on 16 vCPUs (AMD EPYC).", "r²SCAN+rVV10 potentials and edges of a bulk crystal in our DFT code, 2 runs (8 to 16 atoms): 5 to 7 s each on 16 vCPUs (AMD EPYC, Intel Xeon).", "HSE06 band edges of a bulk crystal in our DFT code, 2 runs (8 to 16 atoms): 9 to 13 s each on 16 vCPUs (Intel Xeon).", "r²SCAN+rVV10 relaxation of a slab in our DFT code, 3 runs (72 to 168 atoms): 65 to 702 s each on 16 vCPUs (Intel Xeon).", "r²SCAN+rVV10 single point of a slab in our DFT code, 3 runs (72 to 168 atoms): 69 to 240 s each on 16 vCPUs (AMD EPYC, Intel Xeon)."]}